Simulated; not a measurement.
{"series": "Pairs of Ga on a site of As with a defect on a site of Ga in zinc-blende GaAs, at the charge +1", "what_changes": "the partner", "about": "These values are gathered from the members' own records, and the series may have further members that aren't given here. A pair of members is compared in the methods that have both. The methods disagree on it if two put it in opposite orders, each by more than any stated margin, and it's otherwise too close to tell if one is within that margin. Signs are counted likewise. A percentage is null where the mean size is within the margin. Agreement between methods doesn't show that they're right.", "quantities": [{"quantity": "the relaxation volume with the Fermi level tied to the conduction band's edge, in Å³", "methods_and_checks": ["Plane-wave PAW DFT, from supercells' stresses, with each method on its own lattice. Against measurements, and as a share of their mean size, HSE06 missed the volumes of 12 dopants in Si, Ge, GaAs and diamond by 20% on average, the pressure shifts of 16 levels in Si, Ge, GaAs and InP by 19%, and the traceless dipoles of 6 defects in Si and diamond by 26%, with every clear sign right. Most of those levels' shifts are largely the band's own. No other host was checked, and so no oxide or nitride."], "members": [{"member": "As on a site of Ga", "HSE06": 26.1, "DD-r²SCAN": 25.1, "r²SCAN": 24.7}, {"member": "B on a site of Ga", "HSE06": 8.5, "DD-r²SCAN": 7.4, "r²SCAN": 4.1}, {"member": "Be on a site of Ga", "HSE06": 20.1, "DD-r²SCAN": 18.7, "r²SCAN": 17.0}, {"member": "Zn on a site of Ga", "HSE06": 29.7, "DD-r²SCAN": 26.6, "r²SCAN": 24.5}], "agreement": {"margin": 0.7, "all methods": {"on_each_member's_sign": {"agree": 4, "disagree": 0}, "on_each_pair's_order": {"agree": 5, "disagree": 0, "too_close_to_tell": 1}}, "DD-r²SCAN against HSE06": {"on_each_member's_sign": {"agree": 4, "disagree": 0}, "on_each_pair's_order": {"agree": 6, "disagree": 0}, "mean_difference": -1.65, "mean_absolute_difference_as_percent_of_the_mean_size": 7.8, "mean_absolute_difference_in_changes_between_members_as_percent_of_their_mean_size": 9.5}, "r²SCAN against HSE06": {"on_each_member's_sign": {"agree": 4, "disagree": 0}, "on_each_pair's_order": {"agree": 5, "disagree": 0, "too_close_to_tell": 1}, "mean_difference": -3.53, "mean_absolute_difference_as_percent_of_the_mean_size": 16.7, "mean_absolute_difference_in_changes_between_members_as_percent_of_their_mean_size": 18.2}}}]}